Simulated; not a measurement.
{"formula": "Ba6Sc2Al4O15", "space_group": "P2/c", "property": "orbital make-up of the electronic states", "method": {"name": "r²SCAN, with Löwdin's projections of the states", "program": "our DFT code", "known_error": "In our tests on 61 crystals, our DFT code and VASP agreed within 0.05 eV on a centre and 1 point on a share nine times in ten, but another choice of orbitals often changes a share by 10 to 60% of itself, and typically moves a centre by 0.1 eV, or by 0.3 for an early metal's d and 0.7 for a metal's p."}, "notes": ["Our DFT code projects the states on free atoms' orbitals, made orthogonal by Löwdin's method, and our own script averages over energy, so counts and shares are approximate.", "A shell's centre is the mean energy of the middle 80% of its filled states, over all its element's atoms, and its marks are the means around their 10% and 90% points. Its count includes its share of the bonds, so a formally empty shell has one too.", "What a shell has below the lowest energy that is counted, as in the 2s bands of N, O and F, is left out, so its count can be short.", "Energies are from the valence-band top, and states are counted down to −12 eV, or −17 for Ba 5p. A shell may have gaps between its marks, so its centre is a mean and needn't be a level. Weight in a distant band can pull a mark far out, and the centre too.", "The shares of the highest filled and the lowest empty state are means over any states that are degenerate with them. Those within 0.3 eV can differ, since a flatter band nearby can outweigh that state.", "The rest of the states lies in shells that aren't named, such as most elements' outer s, or in no orbital, as between the atoms. Most metals' empty p shells aren't projected on, so their neighbours' counts and shares take in part of that weight.", "The empty d shell of Ba is projected on for the shares, and not for the counts.", "The d shells of Ba and Sc are wide enough to take in part of the neighbours' states, so their weight in the filled states can be too high.", "These states are calculated without spin–orbit coupling, which would split Ba 5p.", "The remaining notes are on the crystal's structure and ground state.", "The gap in r²SCAN is typically 20 to 30% too narrow, by our tests."], "structure": {"cell": {"a": 7.756, "b": 5.769, "c": 18.067, "beta": 92.02}, "sites": [["Ba", "2e", 0, 0.2347, 0.25], ["Ba", "2f", 0.5, 0.1926, 0.25], ["Ba", "4g", 0.0276, 0.2475, 0.5884], ["Ba", "4g", 0.4987, 0.2533, 0.5806], ["Sc", "4g", 0.2515, 0.2496, 0.4114], ["Al", "4g", 0.2226, 0.2581, 0.7715], ["Al", "4g", 0.2492, 0.2485, 0.0535], ["O", "2e", 0, 0.7205, 0.25], ["O", "4g", 0.0563, 0.2597, 0.1037], ["O", "4g", 0.2366, 0.0038, 0.4965], ["O", "4g", 0.238, 0.4933, 0.9923], ["O", "4g", 0.2444, 0.023, 0.8347], ["O", "4g", 0.2658, 0.4843, 0.3213], ["O", "4g", 0.3174, 0.1839, 0.6902], ["O", "4g", 0.4674, 0.251, 0.0889]], "relaxed_in": "r²SCAN", "starting_structure": "a guess, made by putting other elements into another crystal's structure, and relaxing or resizing it with learned potentials"}, "values": {"filled_shells": {"Ba 5p": {"electrons_per_atom": 5.9, "centre_eV": -10.39, "lower_mark_eV": -10.8, "upper_mark_eV": -9.1}, "Sc 3d": {"electrons_per_atom": 1.2, "centre_eV": -2.33, "lower_mark_eV": -4.6, "upper_mark_eV": -1.1}, "Al 3p": {"electrons_per_atom": 0.8, "centre_eV": -2.66, "lower_mark_eV": -7.3, "upper_mark_eV": -1.0}, "O 2p": {"electrons_per_atom": 5.3, "centre_eV": -1.61, "lower_mark_eV": -3.6, "upper_mark_eV": -0.4}}, "shares_within_0.3_eV_of_the_valence_band_top_percent": {"O 2p": 94, "Ba 5d": 3, "the rest": 3}, "shares_within_0.3_eV_of_the_conduction_band_bottom_percent": {"Ba 5d": 52, "Sc 3d": 12, "O 2p": 7, "Al 3p": 4, "the rest": 25}, "shares_of_the_highest_filled_state_percent": {"O 2p": 96, "Ba 5d": 1, "the rest": 3}, "shares_of_the_lowest_empty_state_percent": {"Ba 5d": 45, "Sc 3d": 11, "O 2p": 6, "Al 3p": 5, "the rest": 34}}, "ground_state": {"method": "r²SCAN", "program": "our DFT code", "energy_above_hull_meV_per_atom": 0, "magnetic_order": "none"}, "notes_on_the_results": {"notes": ["The highest energy at which Ba 5p holds most of the states is −9.94 eV, and the next band begins 4.75 eV above that."]}, "run_times": {"this_property": ["Our DFT code, r²SCAN single point with density of states, 2 runs (54 atoms, 60 k-points, 210-point k-mesh for the density of states): 3.3 min each on 16 vCPUs (AMD EPYC).", "Of these, the runs added for the analysis of the shells (methods run: r²SCAN) used 53 vCPU-minutes.", "Of these, the runs added for the analysis of the band edges (methods run: r²SCAN) used 53 vCPU-minutes.", "A calculation may also rest on runs that weren't added for it."]}}